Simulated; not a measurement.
{"material": "Pbcn W₂C(111) on P4₁2₁2 SiO₂(001)", "family": "metals on semiconductors and insulators", "design": {"substrate": "SiO2 P4_12_12", "film": "W2C", "fit": 1}, "method": "One abrupt interface between two stoichiometric slabs in vacuum, at 0 K, with the film strained to the substrate. Indices are on the axes of each space group's standard setting. Each crystal was relaxed beforehand in r²SCAN+rVV10 in VASP. The learned potential PET-MAD ranked its faces and endings, and with D3 chose the arrangement, and but for magnetic metals and some other magnets set the film's thinning and inner displacements and each slab's far face, which DFT holds as they are. r²SCAN+rVV10 in our DFT code (PAW, 480 eV, dipole correction) relaxed up to 6 Å on each side of the interface, and the same atoms of each slab alone, for up to three pairs of endings. The values are those of the pair with the highest work of separation less the cost of its two cuts, which is the potential's less what the bare slabs gain in DFT. That pair's bare substrate is then looked up in a table, made once beforehand, of the slabs that this library's calculations relaxed for the same cut of that face. The lowest in the same cell and on the same k-mesh is taken, unless one on another mesh, or in a smaller cell that tiles this one, is clearly lower. Any with more paired anions is passed over. The table's slab is run as it stands, in this cell and on this k-mesh, and here it's 0.45 J/m² lower than the search's own. So the work of separation, the substrate's bare levels and the dipole are that slab's. The bare film is the search's own, and may not be its lowest. The field that carries the joined cell's band edges to the interface is still fitted with the search's own slab. Band edges are those of the unstrained bulk crystals in HSE06, plus any spin–orbit shift, lined up by the atoms' potentials in each slab's middle, and followed to the interface along any field there.", "check_against_measurements": {"summary": "The barriers were compared with published measurements on 249 pairs, whatever face was measured and with a pair's two barriers related by its measured gap, and were 0.45 eV off for electrons and 0.53 for holes (root mean square), with the largest misses on wide gaps. Their differences between two substrates under one metal beat predicting none, though for electrons only narrowly without the gaps of over 5 eV, but those between two metals on one substrate didn't: they were 0.44 eV off against 0.38, though 70% of those measured at 0.2 eV or more had the right sign. The works were compared with those of 62 pairs, mostly from liquid drops on ceramics or glass and then raised by 28% (the median by which the solid metals' calculated surface energies exceed their liquids' measured surface tensions), and were 0.76 J/m² too high on average, most of all on nitrides, SiC and diamond, and their differences were worse than predicting none (1.04 against 0.54 J/m²). The dipole is unchecked. Where two metals' barriers were calculated to differ by 0.65 eV or more, the measured difference was typically a third of that, so a ranking of metals is the calculation's, and may not hold in real contacts. The 25 electron barriers that were calculated at 0.6 eV or less, with 1.5 eV or more for holes, were 0.5 eV too low on average. About a fifth of the library was added after this comparison: most of its magnets, ordered alloys and semimetals, every crystal of over 24 atoms, and those with Pr, Nd or a noble gas. Eleven electron barriers with those metals, seven of them Cr's, were then 0.77 eV off, or 0.43 without Cr on BN, which was 2.2 eV too low. Three more were stopped unfinished.", "properties": {"electron barrier": {"bar": "missed, with an error in a change of substrate of 0.63 eV, against a bar of 0.40 and 1.31 for predicting no change", "least_change_taken_as_resolved": "0.65 eV"}, "hole barrier": {"bar": "missed, with an error in a change of substrate of 0.80 eV, against a bar of 0.40 and 1.71 for predicting no change", "least_change_taken_as_resolved": "0.8 eV"}}, "failed": {"a barrier's change between two metals on one substrate": "an error of 0.44 eV, against a bar of 0.40 and 0.38 for predicting no change", "work of separation": "an error in a change of 1.04 J/m², against a bar of 0.45 and 0.54 for predicting no change"}}, "known_limit": "Against measurements of liquid metals on crystals with a gap, this method's works of separation did worse than predicting no change. They are those of ideal, clean faces, and can be many times the measured ones, above all on diamond, SiC and nitrides.", "warnings": ["Nothing tests how far the two crystals would react in time, or whether this interface could be grown. Other faces, endings or oxygen contents can give very different values."], "caution": "Some of these results are doubtful; see the notes after them.", "substrate": {"formula": "SiO2", "space_group": "P4_12_12", "lattice_lengths_A": [4.954, 4.954, 6.855], "face": "(001)", "cells_in_the_ending": 1, "outer_planes_before_relaxing": "O, Si at 0.4 Å, O at 0.9 Å, O at 1.7 Å", "on_the_relaxed_bare_face": "each element's outermost atom lies at a depth of 0.0 Å for O and 1.5 Å for Si", "hse06_gap_eV": 7.56, "r2scan_rvv10_gap_without_spin_orbit_coupling_eV": 6.27, "spin_orbit_coupling_included": false, "bare_ionisation_energy_eV": 10.72, "bare_electron_affinity_eV": 3.17}, "film": {"formula": "W2C", "space_group": "Pbcn", "lattice_lengths_A": [4.705, 6.063, 5.194], "face": "(111)", "cells_in_the_ending": 1, "outer_planes_before_relaxing": "W₂, W₂ at 0.9 Å, WC₂ at 1.3 Å, WC₂ at 1.9 Å", "on_the_relaxed_bare_face": "each element's outermost atom lies at a depth of 0.0 Å for W and 0.9 Å for C", "note": "The lattice lengths are the unstrained crystal's, and the bare levels the strained film's.", "bare_work_function_eV": 4.43}, "fit": "2 cells of W₂C(111) on 4 of SiO₂(001), with [10-1] along [110], in 98.2 Å² and 228 atoms; the film is strained by +2.6% and −2.4% in the plane and +0.2% along its normal", "values": {"electron_barrier_eV": 3.23, "hole_barrier_eV": 4.32, "work_of_separation_J_per_m2": 1.8, "shortest_distance_across_A": 1.92, "interface_dipole_eV": -1.97}, "standard_errors": {"electron_barrier_eV": 0.01, "hole_barrier_eV": 0.01, "work_of_separation_J_per_m2": 0.1, "shortest_distance_across_A": 0.02, "interface_dipole_eV": 0.09}, "definitions": {"electron_barrier_eV": "The substrate's conduction edge less the Fermi level.", "hole_barrier_eV": "The Fermi level less the substrate's valence edge.", "work_of_separation_J_per_m2": "The energy to part the interface into two relaxed slabs, with the film still strained.", "shortest_distance_across_A": "The shortest distance between an atom of the substrate and one of the film.", "interface_dipole_eV": "How far joining raises the film's levels against the substrate's, from where a common vacuum level puts them.", "standard_errors": "Rough allowances for tied endings or joined cells, a field in a slab, charge in r²SCAN's bands or a semimetal's gap on the k-mesh. They aren't statistical, and leave out the method's own error."}, "search": ["the learned potential PET-MAD, with D3's dispersion, relaxed 120 placings of 6 pairs of endings, and has a work of separation of 2.14 J/m² for this one, against its own bare slabs", "SiO₂ ends, before relaxing and in one cell of its face, in O, Si at 0.4 Å, O at 0.9 Å, O at 1.7 Å", "W₂C ends, before relaxing and in one cell of its face, in W₂, W₂ at 0.9 Å, WC₂ at 1.3 Å, WC₂ at 1.9 Å"], "other_endings": ["with W₂C ending in W, W₂ at 0.7 Å, WC₂ at 1.1 Å, WC₂ at 1.7 Å (the cut goes through a plane of W₂, and leaves it partly filled, with W), the search's own cells rank 0.13 J/m² behind in the same DFT, and that pair was taken no further", "with SiO₂ ending in O, Si at 1.3 Å, O at 1.7 Å, O at 2.5 Å and W₂C ending in W, W₂ at 0.7 Å, WC₂ at 1.1 Å, WC₂ at 1.7 Å (the cut goes through a plane of W₂, and leaves it partly filled, with W), the search's own cells rank 0.14 J/m² behind in the same DFT, and that pair was taken no further", "another pair of endings ties with the first, in this ranking or in the potential's alone, so its values could have come first"], "bonding": "shortest distance across 1.92 Å (W–O, the film's atom first); contacts within 1.17 times their covalent radii and 0.7 Å of both atoms' shortest: W–O 7.1 per nm² at 1.92–2.27 Å, W–Si 5.1 per nm² at 2.44–2.67 Å", "structure": {"cell_A": [[4.954, 4.954, 0.0], [-9.907, 9.907, 0.0], [0.0, 0.0, 43.2]], "symbols": "O Si O O Si O O Si O O Si O O Si O O Si O O Si O O Si O O Si O O Si O O Si O O Si O O Si O O Si O O Si O O Si O O Si O O Si O O Si O O Si O O Si O O Si O O Si O O Si O O Si O O Si O O Si O O Si O O Si O O Si O O Si O O Si O O Si O O Si O O Si O O Si O O Si O O Si O O Si O O Si O O Si O O Si O O Si O O Si O W W C C W W C C W W W W W W C C W W C C W W W W W W C C W W C C W W W W W W C C W W C C W W W W W W C C W W C C W W W W W W C C W W C C W W W W W W C C W W C C W W W W W W C C W W C C W W W W", "substrate_atoms": 132, "positions_from_the_learned_potential_A": [[-0.79, 6.26, 6.58], [-4.48, 5.9, 7.33], [-3.85, 9.39, 7.5], [-3.61, 6.87, 8.26], [-3.42, 8.41, 8.71], [-1.89, 8.62, 9.15], [-4.37, 8.73, 9.99], [-0.95, 8.94, 10.43], [-1.16, 5.53, 10.87], [-1.3, 8.0, 11.69], [-1.51, 6.47, 12.14], [-3.05, 6.26, 12.58], [-0.57, 6.13, 13.4], [-3.99, 5.92, 13.85], [-3.78, 9.34, 14.3], [-3.65, 6.86, 15.11], [-3.44, 8.39, 15.56], [-1.91, 8.6, 16.01], [-4.38, 8.73, 16.83], [-0.96, 8.94, 17.28], [-1.17, 5.52, 17.73], [-1.3, 8.0, 18.54], [-1.51, 6.47, 18.99], [-3.03, 6.16, 19.41], [-0.55, 6.16, 20.27], [-4.0, 5.89, 20.66], [-4.0, 9.38, 21.49], [-3.54, 6.8, 21.89], [-3.57, 8.25, 22.56], [-2.1, 8.56, 23.09], [-4.54, 8.1, 23.9], [-1.2, 9.4, 24.13], [-0.25, 5.6, 24.32], [-5.74, 6.26, 6.58], [-4.48, 10.85, 7.33], [-8.8, 9.39, 7.5], [-3.61, 11.82, 8.26], [-8.38, 8.41, 8.71], [-6.84, 8.62, 9.15], [-4.37, 13.68, 9.99], [-5.91, 8.94, 10.43], [-1.16, 10.48, 10.87], [-6.26, 8.0, 11.69], [-1.51, 11.42, 12.14], [-3.05, 11.21, 12.58], [-5.52, 6.13, 13.4], [-3.99, 10.87, 13.85], [-8.73, 9.34, 14.3], [-3.65, 11.82, 15.11], [-3.44, 13.35, 15.56], [-6.86, 8.6, 16.01], [-4.38, 13.69, 16.83], [-5.92, 8.94, 17.28], [-1.17, 10.48, 17.73], [-6.26, 8.0, 18.54], [-1.51, 11.42, 18.99], [-3.0, 11.14, 19.65], [-5.5, 6.22, 20.25], [-4.08, 10.87, 20.84], [-8.69, 9.34, 21.05], [-4.0, 11.91, 22.09], [-3.53, 13.42, 22.37], [-6.92, 8.36, 22.79], [-4.33, 14.19, 23.63], [-6.14, 7.48, 23.95], [-1.0, 10.88, 23.42], [-5.74, 11.22, 6.58], [0.48, 0.94, 7.33], [1.1, 4.43, 7.5], [1.34, 1.92, 8.26], [1.53, 3.46, 8.71], [3.06, 3.67, 9.15], [0.59, 3.77, 9.99], [-5.91, 13.9, 10.43], [-6.12, 10.48, 10.87], [-6.26, 12.95, 11.69], [-6.47, 11.42, 12.14], [-8.0, 11.21, 12.58], [-5.52, 11.08, 13.4], [0.96, 0.96, 13.85], [1.17, 4.38, 14.3], [1.3, 1.91, 15.11], [1.51, 3.44, 15.56], [3.05, 3.65, 16.01], [0.57, 3.78, 16.83], [3.99, 3.99, 17.28], [-6.13, 10.48, 17.73], [-6.26, 12.95, 18.54], [-6.47, 11.42, 18.99], [-8.04, 11.16, 19.24], [-5.57, 11.03, 20.25], [-8.87, 10.88, 20.58], [1.36, 4.46, 21.1], [1.73, 1.9, 21.71], [1.68, 3.4, 22.27], [3.07, 3.79, 23.01], [0.38, 3.34, 23.22], [4.01, 4.47, 24.16], [-5.86, 10.47, 24.23], [-0.79, 1.31, 6.58], [0.48, 5.9, 7.33], [-3.85, 4.43, 7.5], [1.34, 6.87, 8.26], [-3.42, 3.46, 8.71], [-1.89, 3.67, 9.15], [0.59, 8.73, 9.99], [-0.95, 3.99, 10.43], [3.79, 5.53, 10.87], [-1.3, 3.05, 11.69], [-1.51, 1.51, 12.14], [1.91, 6.26, 12.58], [-0.57, 1.17, 13.4], [0.96, 5.92, 13.85], [-3.78, 4.38, 14.3], [1.3, 6.86, 15.11], [-3.44, 3.44, 15.56], [-1.91, 3.65, 16.01], [0.57, 8.73, 16.83], [-0.96, 3.99, 17.28], [3.78, 5.52, 17.73], [-1.3, 3.05, 18.54], [-1.51, 1.51, 18.99], [1.9, 6.33, 19.43], [-0.54, 1.23, 20.27], [1.0, 5.98, 20.71], [-4.01, 4.35, 21.14], [1.38, 6.91, 21.99], [1.37, 8.47, 22.43], [-2.15, 4.1, 22.92], [0.3, 8.6, 23.7], [-0.85, 4.09, 23.91], [3.4, 6.01, 24.53], [-0.23, 7.5, 36.52], [-3.31, 7.23, 36.32], [1.84, 7.4, 36.47], [-1.93, 8.77, 36.62], [-0.61, 10.26, 35.94], [-1.12, 2.54, 35.82], [-3.42, 5.32, 35.76], [0.23, 4.15, 35.8], [1.69, 5.6, 35.4], [-1.34, 5.39, 35.21], [1.37, 8.53, 34.68], [-1.66, 8.21, 34.4], [-3.9, 6.36, 33.81], [0.55, 3.62, 33.6], [-1.8, 6.38, 33.4], [1.91, 5.21, 33.38], [-1.65, 1.82, 33.17], [0.23, 6.43, 32.85], [-2.07, 9.24, 32.59], [1.64, 7.98, 32.63], [-1.92, 4.58, 32.38], [0.04, 9.26, 32.15], [-2.24, 7.41, 31.6], [2.23, 4.69, 31.37], [-0.04, 2.84, 30.82], [1.92, 7.51, 30.61], [-0.42, 10.31, 30.35], [-1.66, 4.13, 30.37], [-0.27, 5.7, 30.15], [-3.32, 5.36, 29.81], [1.8, 5.69, 29.61], [-1.92, 6.91, 29.55], [-0.55, 8.5, 29.33], [-3.52, 8.21, 29.08], [-5.8, 6.38, 28.53], [-1.34, 3.62, 28.37], [1.31, 6.7, 27.86], [-1.74, 6.43, 27.49], [-1.49, 1.78, 27.39], [-0.3, 7.99, 27.3], [-3.87, 4.68, 27.14], [-1.82, 9.32, 26.64], [-1.92, 4.63, 26.47], [-5.46, 5.91, 26.36], [-4.1, 7.41, 26.46], [0.18, 4.63, 26.25], [-2.08, 2.73, 25.72], [0.18, 7.27, 25.47], [-7.66, 9.97, 36.52], [4.12, 4.76, 36.32], [-5.59, 9.88, 36.47], [0.55, 1.34, 36.62], [1.87, 2.83, 35.94], [-3.6, 9.97, 35.82], [-5.89, 12.75, 35.76], [-2.25, 11.58, 35.8], [-5.74, 8.08, 35.4], [-3.82, 12.82, 35.21], [-6.06, 11.0, 34.68], [-9.1, 10.68, 34.4], [3.53, 3.88, 33.81], [-1.93, 11.06, 33.6], [-4.28, 13.81, 33.4], [-5.53, 7.68, 33.38], [-4.12, 9.25, 33.17], [-7.2, 8.91, 32.85], [0.41, 1.81, 32.59], [-5.79, 10.46, 32.63], [-4.4, 12.01, 32.38], [-7.39, 11.74, 32.15], [-9.67, 9.89, 31.6], [-5.2, 7.17, 31.37], [-2.5, 10.26, 30.81], [-5.5, 9.98, 30.6], [2.06, 2.87, 30.38], [-4.12, 11.55, 30.36], [-7.67, 8.16, 30.14], [-5.79, 12.77, 29.8], [-5.61, 8.17, 29.57], [-9.33, 9.37, 29.6], [-7.96, 10.96, 29.36], [3.91, 5.71, 29.16], [1.59, 3.89, 28.6], [-3.79, 11.06, 28.36], [-6.05, 9.22, 27.8], [-4.21, 13.87, 27.56], [-3.91, 9.29, 27.3], [-7.69, 10.47, 27.33], [-6.33, 12.13, 27.12], [0.62, 1.85, 26.98], [-4.3, 12.14, 26.44], [1.87, 3.36, 26.41], [3.27, 4.85, 26.44], [-7.14, 7.29, 26.24], [-4.54, 10.37, 25.61], [-7.24, 9.87, 25.45]], "relaxed_positions_A": [[-0.79, 6.26, 6.58], [-4.48, 5.9, 7.33], [-3.85, 9.39, 7.5], [-3.61, 6.87, 8.26], [-3.42, 8.41, 8.71], [-1.89, 8.62, 9.15], [-4.37, 8.73, 9.99], [-0.95, 8.94, 10.43], [-1.16, 5.53, 10.87], [-1.3, 8.0, 11.69], [-1.51, 6.47, 12.14], [-3.05, 6.26, 12.58], [-0.57, 6.13, 13.4], [-3.99, 5.92, 13.85], [-3.78, 9.34, 14.3], [-3.65, 6.86, 15.11], [-3.44, 8.39, 15.56], [-1.91, 8.6, 16.01], [-4.38, 8.73, 16.83], [-0.96, 8.94, 17.28], [-1.17, 5.52, 17.73], [-1.3, 8.0, 18.54], [-1.51, 6.47, 18.99], [-3.03, 6.16, 19.41], [-0.55, 6.15, 20.27], [-4.0, 5.89, 20.67], [-4.0, 9.37, 21.47], [-3.52, 6.81, 21.89], [-3.58, 8.25, 22.57], [-2.12, 8.58, 23.1], [-4.57, 8.11, 23.89], [-1.16, 9.39, 24.12], [-0.26, 5.61, 24.3], [-5.74, 6.26, 6.58], [-4.48, 10.85, 7.33], [-8.8, 9.39, 7.5], [-3.61, 11.82, 8.26], [-8.38, 8.41, 8.71], [-6.84, 8.62, 9.15], [-4.37, 13.68, 9.99], [-5.91, 8.94, 10.43], [-1.16, 10.48, 10.87], [-6.26, 8.0, 11.69], [-1.51, 11.42, 12.14], [-3.05, 11.21, 12.58], [-5.52, 6.13, 13.4], [-3.99, 10.87, 13.85], [-8.73, 9.34, 14.3], [-3.65, 11.82, 15.11], [-3.44, 13.35, 15.56], [-6.86, 8.6, 16.01], [-4.38, 13.69, 16.83], [-5.92, 8.94, 17.28], [-1.17, 10.48, 17.73], [-6.26, 8.0, 18.54], [-1.51, 11.42, 18.99], [-3.01, 11.13, 19.63], [-5.5, 6.23, 20.24], [-4.08, 10.85, 20.83], [-8.65, 9.33, 21.01], [-4.0, 11.91, 22.06], [-3.52, 13.42, 22.35], [-6.93, 8.34, 22.81], [-4.36, 14.2, 23.55], [-6.14, 7.43, 23.96], [-0.93, 10.85, 23.4], [-5.74, 11.22, 6.58], [0.48, 0.94, 7.33], [1.1, 4.43, 7.5], [1.34, 1.92, 8.26], [1.53, 3.46, 8.71], [3.06, 3.67, 9.15], [0.59, 3.77, 9.99], [-5.91, 13.9, 10.43], [-6.12, 10.48, 10.87], [-6.26, 12.95, 11.69], [-6.47, 11.42, 12.14], [-8.0, 11.21, 12.58], [-5.52, 11.08, 13.4], [0.96, 0.96, 13.85], [1.17, 4.38, 14.3], [1.3, 1.91, 15.11], [1.51, 3.44, 15.56], [3.05, 3.65, 16.01], [0.57, 3.78, 16.83], [3.99, 3.99, 17.28], [-6.13, 10.48, 17.73], [-6.26, 12.95, 18.54], [-6.47, 11.42, 18.99], [-8.05, 11.18, 19.23], [-5.57, 11.02, 20.25], [-8.87, 10.87, 20.57], [1.33, 4.43, 21.08], [1.71, 1.89, 21.71], [1.65, 3.4, 22.28], [3.04, 3.79, 23.0], [0.37, 3.35, 23.24], [3.99, 4.46, 24.15], [-5.84, 10.53, 24.24], [-0.79, 1.31, 6.58], [0.48, 5.9, 7.33], [-3.85, 4.43, 7.5], [1.34, 6.87, 8.26], [-3.42, 3.46, 8.71], [-1.89, 3.67, 9.15], [0.59, 8.73, 9.99], [-0.95, 3.99, 10.43], [3.79, 5.53, 10.87], [-1.3, 3.05, 11.69], [-1.51, 1.51, 12.14], [1.91, 6.26, 12.58], [-0.57, 1.17, 13.4], [0.96, 5.92, 13.85], [-3.78, 4.38, 14.3], [1.3, 6.86, 15.11], [-3.44, 3.44, 15.56], [-1.91, 3.65, 16.01], [0.57, 8.73, 16.83], [-0.96, 3.99, 17.28], [3.78, 5.52, 17.73], [-1.3, 3.05, 18.54], [-1.51, 1.51, 18.99], [1.9, 6.32, 19.41], [-0.54, 1.21, 20.27], [1.0, 5.96, 20.7], [-4.02, 4.34, 21.13], [1.42, 6.9, 21.96], [1.39, 8.45, 22.42], [-2.13, 4.11, 22.86], [0.31, 8.55, 23.67], [-0.87, 4.1, 23.92], [3.35, 5.99, 24.54], [-0.23, 7.51, 36.54], [-3.3, 7.25, 36.34], [1.85, 7.42, 36.49], [-1.92, 8.78, 36.64], [-0.6, 10.28, 35.96], [-1.11, 2.55, 35.84], [-3.41, 5.33, 35.78], [0.24, 4.16, 35.82], [1.7, 5.62, 35.43], [-1.33, 5.4, 35.23], [1.37, 8.54, 34.7], [-1.66, 8.22, 34.42], [-3.9, 6.37, 33.83], [0.55, 3.64, 33.62], [-1.8, 6.39, 33.42], [1.91, 5.22, 33.4], [-1.64, 1.83, 33.2], [0.24, 6.45, 32.87], [-2.06, 9.25, 32.61], [1.65, 8.0, 32.65], [-1.91, 4.6, 32.4], [0.04, 9.28, 32.17], [-2.24, 7.43, 31.63], [2.24, 4.71, 31.39], [-0.02, 2.87, 30.83], [1.94, 7.55, 30.64], [-0.41, 10.32, 30.37], [-1.64, 4.16, 30.38], [-0.26, 5.74, 30.16], [-3.31, 5.36, 29.83], [1.85, 5.73, 29.62], [-1.92, 6.93, 29.57], [-0.57, 8.54, 29.31], [-3.52, 8.26, 29.06], [-5.8, 6.4, 28.54], [-1.31, 3.65, 28.37], [1.35, 6.75, 27.88], [-1.68, 6.43, 27.53], [-1.4, 1.82, 27.36], [-0.26, 8.01, 27.3], [-3.85, 4.68, 27.16], [-1.8, 9.32, 26.65], [-1.91, 4.67, 26.44], [-5.44, 5.89, 26.35], [-4.09, 7.37, 26.53], [0.21, 4.67, 26.3], [-2.08, 2.76, 25.72], [0.21, 7.23, 25.48], [-7.66, 9.99, 36.54], [4.13, 4.77, 36.34], [-5.58, 9.89, 36.49], [0.55, 1.35, 36.64], [1.87, 2.85, 35.96], [-3.59, 9.98, 35.84], [-5.89, 12.76, 35.78], [-2.24, 11.59, 35.82], [-5.73, 8.09, 35.43], [-3.81, 12.83, 35.23], [-6.06, 11.02, 34.7], [-9.09, 10.7, 34.42], [3.54, 3.89, 33.83], [-1.92, 11.07, 33.62], [-4.27, 13.82, 33.42], [-5.52, 7.7, 33.4], [-4.12, 9.26, 33.2], [-7.19, 8.92, 32.87], [0.41, 1.82, 32.61], [-5.78, 10.47, 32.65], [-4.39, 12.03, 32.4], [-7.39, 11.75, 32.17], [-9.67, 9.9, 31.63], [-5.19, 7.18, 31.39], [-2.48, 10.28, 30.83], [-5.47, 10.02, 30.63], [2.07, 2.9, 30.38], [-4.09, 11.59, 30.38], [-7.66, 8.19, 30.19], [-5.76, 12.78, 29.84], [-5.58, 8.2, 29.59], [-9.32, 9.41, 29.62], [-7.96, 11.02, 29.35], [3.94, 5.79, 29.16], [1.59, 3.94, 28.6], [-3.76, 11.08, 28.36], [-6.02, 9.23, 27.81], [-4.17, 13.88, 27.61], [-3.9, 9.32, 27.25], [-7.64, 10.47, 27.39], [-6.31, 12.14, 27.16], [0.73, 1.83, 26.9], [-4.26, 12.19, 26.45], [1.94, 3.4, 26.36], [3.36, 4.88, 26.47], [-7.1, 7.34, 26.24], [-4.52, 10.46, 25.63], [-7.24, 10.03, 25.46]], "largest_force_eV_per_A": 0.064}, "notes_on_the_results": {"warnings": ["Alone, the slab of SiO₂ has states deep in its gap, as a face that isn't fully reconstructed does. Its bare levels, the dipole and the work may therefore be far from a real surface's, and so may the line-up where the crystals hardly bond.", "The joined cell has rearranged, moving an atom of Si in SiO₂ by 1.5 Å, and another search could end elsewhere.", "The crystals have begun to react or mix, and the values include that. These atoms have lost at least half of their shortest bonds to their own crystal, and are bonded to the other: 1 O of SiO₂ (from Si to W).", "Alone, the slab of SiO₂ has rearranged, moving an atom of O by 2.7 Å. Its bare levels are that slab's, and the work is measured against it.", "The method joins the film to the table's slab again only where under 0.5 J/m² of work is left, so this joined cell is the search's own, and may not be the lowest. A lower one would have a higher work, and could have another line-up and dipole.", "The comparison with measurements had each search's own bare slabs and joined cell, so it doesn't test a work that is found this way."]}, "run_times": ["structure search with the learned potential PET-MAD and D3 (228 atoms): 1,154 s on 16 vCPUs (AMD EPYC).", "r²SCAN+rVV10 potentials and edges of a bulk crystal in our DFT code (12 atoms): 4 s on 16 vCPUs (AMD EPYC).", "HSE06 band edges of a bulk crystal in our DFT code (12 atoms): 8 s on 16 vCPUs (AMD EPYC).", "r²SCAN+rVV10 relaxation of a slab in our DFT code, 7 runs (96 to 228 atoms): 171 to 1,803 s each on 16 vCPUs (Intel Xeon).", "r²SCAN+rVV10 single point of a slab in our DFT code, 3 runs (228 atoms): 152 to 201 s each on 60 vCPUs (AMD EPYC).", "r²SCAN+rVV10 single point of a slab in our DFT code, 4 runs (96 to 132 atoms): 78 to 229 s each on 16 vCPUs (Intel Xeon).", "r²SCAN+rVV10 single point of the table's slab in our DFT code (132 atoms): 118 s on 16 vCPUs (Intel Xeon).", "HSE06 band edges of SiO₂, at listed points and over the zone, in our DFT code (12 atoms): 13 s on 16 vCPUs (AMD EPYC)."]}